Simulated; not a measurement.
{"series": "Ordered monolayers: R–C≡CH → RCC* + ½ H₂; bare NiAl(110); 4.33 molecules per nm²", "what_changes": "the tail", "about": "These values are gathered from the members' own records, and the series may have further members that aren't given here. A pair of members is compared in the methods that have both. The methods disagree on it if two put it in opposite orders, each by more than any stated margin, and it's otherwise too close to tell if one is within that margin. Signs are counted likewise. A percentage is null where the mean size is within the margin. Agreement between methods doesn't show that they're right.", "quantities": [{"quantity": "the energy of the equation, per molecule, in eV", "methods_and_checks": ["Plane-wave PAW DFT in VASP 6.6.1, at 0 K with no vibrations. rev-vdW-DF2 relaxed the structures, and r²SCAN+rVV10, optB88-vdW and BEEF-vdW are single points on those. These calculations missed our marks against measured monolayers, as their changes of work function are off by 69 to 87%, mostly too negative, and their energies are unchecked. A second, harder search of 55 random layers found a packing over 0.1 eV lower for 3 of them, by up to 0.3 eV (16%). It moved their changes of work function, which depend strongly on the packing, by about 0.14 eV (12%) on average, and by up to 1.6 eV."], "members": [{"member": "R = butyl", "rev-vdW-DF2": -1.54, "r²SCAN+rVV10": -1.76, "optB88-vdW": -1.54, "BEEF-vdW": -1.05}, {"member": "R = phenyl", "rev-vdW-DF2": -1.48, "r²SCAN+rVV10": -1.71, "optB88-vdW": -1.48, "BEEF-vdW": -0.92}, {"member": "R = octyl", "rev-vdW-DF2": -1.88, "r²SCAN+rVV10": -2.11, "optB88-vdW": -2.01, "BEEF-vdW": -1.37}, {"member": "R = dodecyl", "rev-vdW-DF2": -2.22, "r²SCAN+rVV10": -2.44, "optB88-vdW": -2.48, "BEEF-vdW": -1.66}, {"member": "R = octadecyl", "rev-vdW-DF2": -2.74, "r²SCAN+rVV10": -2.94, "optB88-vdW": -3.2, "BEEF-vdW": -2.14}], "agreement": {"margin": 0.1, "all methods": {"on_each_member's_sign": {"agree": 5, "disagree": 0}, "on_each_pair's_order": {"agree": 9, "disagree": 0, "too_close_to_tell": 1}}, "r²SCAN+rVV10 against rev-vdW-DF2": {"on_each_member's_sign": {"agree": 5, "disagree": 0}, "on_each_pair's_order": {"agree": 9, "disagree": 0, "too_close_to_tell": 1}, "mean_difference": -0.22, "mean_absolute_difference_as_percent_of_the_mean_size": 11.2, "mean_absolute_difference_in_changes_between_members_as_percent_of_their_mean_size": 2.2}, "optB88-vdW against rev-vdW-DF2": {"on_each_member's_sign": {"agree": 5, "disagree": 0}, "on_each_pair's_order": {"agree": 9, "disagree": 0, "too_close_to_tell": 1}, "mean_difference": -0.17, "mean_absolute_difference_as_percent_of_the_mean_size": 8.6, "mean_absolute_difference_in_changes_between_members_as_percent_of_their_mean_size": 36.9}, "BEEF-vdW against rev-vdW-DF2": {"on_each_member's_sign": {"agree": 5, "disagree": 0}, "on_each_pair's_order": {"agree": 9, "disagree": 0, "too_close_to_tell": 1}, "mean_difference": 0.544, "mean_absolute_difference_as_percent_of_the_mean_size": 27.6, "mean_absolute_difference_in_changes_between_members_as_percent_of_their_mean_size": 8.4}}}, {"quantity": "the change of work function, in eV", "methods_and_checks": ["Plane-wave PAW DFT in VASP 6.6.1, at 0 K with no vibrations. rev-vdW-DF2 relaxed the structures, and r²SCAN+rVV10, optB88-vdW and BEEF-vdW are single points on those. These calculations missed our marks against measured monolayers, as their changes of work function are off by 69 to 87%, mostly too negative, and their energies are unchecked. A second, harder search of 55 random layers found a packing over 0.1 eV lower for 3 of them, by up to 0.3 eV (16%). It moved their changes of work function, which depend strongly on the packing, by about 0.14 eV (12%) on average, and by up to 1.6 eV."], "members": [{"member": "R = butyl", "rev-vdW-DF2": -1.37, "r²SCAN+rVV10": -1.48, "optB88-vdW": -1.33, "BEEF-vdW": -1.29}, {"member": "R = phenyl", "rev-vdW-DF2": -1.6, "r²SCAN+rVV10": -1.74, "optB88-vdW": -1.55, "BEEF-vdW": -1.52}, {"member": "R = octyl", "rev-vdW-DF2": -1.39, "r²SCAN+rVV10": -1.5, "optB88-vdW": -1.36, "BEEF-vdW": -1.31}, {"member": "R = dodecyl", "rev-vdW-DF2": -1.38, "r²SCAN+rVV10": -1.5, "optB88-vdW": -1.34, "BEEF-vdW": -1.31}, {"member": "R = octadecyl", "rev-vdW-DF2": -1.39, "r²SCAN+rVV10": -1.5, "optB88-vdW": -1.32, "BEEF-vdW": -1.31}], "agreement": {"margin": 0.3, "all methods": {"on_each_member's_sign": {"agree": 5, "disagree": 0}, "on_each_pair's_order": {"agree": 0, "disagree": 0, "too_close_to_tell": 10}}, "r²SCAN+rVV10 against rev-vdW-DF2": {"on_each_member's_sign": {"agree": 5, "disagree": 0}, "on_each_pair's_order": {"agree": 0, "disagree": 0, "too_close_to_tell": 10}, "mean_difference": -0.118, "mean_absolute_difference_as_percent_of_the_mean_size": 8.3, "mean_absolute_difference_in_changes_between_members_as_percent_of_their_mean_size": null}, "optB88-vdW against rev-vdW-DF2": {"on_each_member's_sign": {"agree": 5, "disagree": 0}, "on_each_pair's_order": {"agree": 0, "disagree": 0, "too_close_to_tell": 10}, "mean_difference": 0.046, "mean_absolute_difference_as_percent_of_the_mean_size": 3.2, "mean_absolute_difference_in_changes_between_members_as_percent_of_their_mean_size": null}, "BEEF-vdW against rev-vdW-DF2": {"on_each_member's_sign": {"agree": 5, "disagree": 0}, "on_each_pair's_order": {"agree": 0, "disagree": 0, "too_close_to_tell": 10}, "mean_difference": 0.078, "mean_absolute_difference_as_percent_of_the_mean_size": 5.5, "mean_absolute_difference_in_changes_between_members_as_percent_of_their_mean_size": null}}}]}